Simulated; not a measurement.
{"series": "Thermal ALD from Ru(acac)3 and H2", "what_changes": "the film or its face", "about": "These values are gathered from the members' own records, and the series may have further members that aren't given here. A pair of members is compared in the methods that have both. The methods disagree on it if two put it in opposite orders, each by more than any stated margin, and it's otherwise too close to tell if one is within that margin. Signs are counted likewise. A percentage is null where the mean size is within the margin. Agreement between methods doesn't show that they're right.", "quantities": [{"quantity": "the lowest temperature at which one dose of the precursor by itself leaves a C atom a nm² in broken ligands, in K", "methods_and_checks": ["Our own mean-field simulations of thermal ALD on one face of the film, every 25 °C from 50 to 650 °C, with rate constants from plane-wave DFT: rev-vdW-DF2's structures and vibrations, and each functional's single points. Doses are 10 Pa of the precursor for 2 s and 100 Pa of each co-reactant for 10 s. optB88-vdW is close kin to rev-vdW-DF2, and RPBE has no dispersion, which can give a molecule a false barrier to landing. The model has only the film's own surface and buries free carbon only where a quantity says so, so it can miss the decomposition that ends a real window. It assumes that by-products never return, so that an uphill cycle can run, that a dose of Si or B limits itself, and that just one layer of a compound film can react in a cycle, and mixes freely. It also assumes that H and a co-reactant's own species don't crowd the precursor's, though in DFT's layers they do. Many windows rest on that, so a note gives rev-vdW-DF2's value with shared crowding where it differs. Each cycle has its own list of steps, whose choice can change a carbon-bearing precursor's growth hundreds of times, and decide whether there is any. A full layer can jam, since a step's products need their whole size in it, which can give a false lack of growth. Growth can be very sensitive to those sizes: making one residue 7% smaller cut one cycle's a hundredfold, and giving fragments that differ only in H their own sizes, in place of one, moved some onsets by over 200 K, in several functionals alike. Growth counts as the film's where it's near its composition, the precursor doesn't go on depositing with its residues, and no one foreign solid stays favoured, with over one atom a nm² of its foreign elements on the face, through all the doses (in unlimited growth, the precursor's) of the last cycle, or of most of the last ones where they swing. One usually is after some dose, so a real film may be impure. Growth doesn't count as self-limited where a longer dose of the precursor, or of a co-reactant with Al or Zn, was found to raise the deposit steeply, to several layers. All four functionals put every checked deposition from a halide, a carbonyl or RuO4 too far uphill, by about half of its enthalpy's mean size, so a lack of growth, or etching, may be false even where they agree. This model missed our pass mark against published processes (70% of each outcome right, and temperatures within 50 K, better than guessing their median and 75% in order). So did an earlier version, whose cases guided its changes. It ran at its own doses, on flat faces, and is fitted to no case, but wasn't built blind to any. Growth counted, self-limited or not, at any temperature that the paper tried, unless one foreign solid stayed favoured. The figures are rev-vdW-DF2's. Its new cases are too few for a pass. Of 6 processes that grew the metal, it grew it in 3, but all of those are just old cases with one more dose. In 6 that grew an oxide or a nitride, it grew no metal, but nothing else either. For 7 precursors, its temperatures of decomposition were a mean 219 K from the published ones (42% of the absolute temperature; +162 K with its sign), or 120 K (23%; +40 K) if their carbon can become graphite, against 85 K for guessing their median. Many of the published ones are only upper bounds, and one is disputed. On the old cases, which are no test of the changes, it grew the metal in 19 of the 24 that did (RPBE in 4, and rev-vdW-DF2 in 2 if every adsorbate crowds every other), and wrongly in 3 of the 11 that didn't. It was off by 78 K (16%; +58 K) in 18 lowest reported temperatures of growth, against 47 K for guessing, and by 267 K (50%; +255 K) in 8 of decomposition, or 126 K (24%; +37 K) with graphite, against 86 K. Temperatures outside 50 to 650 °C count as those ends, and without graphite 9 of the 15 precursors didn't decompose below 650 °C. Most of the processes that grew the metal burn the ligands of Ru, Rh or Ir, and none confirms the model's growth from a chloride, or of a silicide or an aluminide. The model also missed our pass mark on published processes for Co, Cu, Ni, Pt, W and four nitrides, with no silicide or aluminide among them. They were listed beforehand, but the model was then changed after runs on closely related cycles, and a few weren't calculated. In rev-vdW-DF2 it grew the metal in 13 of 15 that did (7 if every adsorbate crowds every other, and 4 in RPBE), though two of those were only a Cu precursor's own decomposition. The count stayed at 13 until more of nitrogen's steps were added, which made it 14, but that came after these results had been seen, so the gain is no test. It grew the metal in just 2 of 12 more that had been set aside as poorer tests. It grew a conducting nitride in 2 of 10 that did, and only from 450 °C. Of 28 that gave an oxide, another nitride or nothing, it wrongly grew the conductor in 11 (4 with that crowding), and nothing in 14. With O₂ or O₃ as the only co-reactant, all 12 processes of Co, Cu, Ni and W really gave oxides, but it gave the metal in 7. It was off by a mean 122 K (23% of the absolute temperature; +89 K with its sign) in 11 lowest reported temperatures of growth, most of all on the nitrides, against 79 K for guessing their median. In 11 temperatures of decomposition, many only bounds and none on Cu or Ni, it was off by 264 K (51%; +264 K), or 135 K (26%; +84 K) with graphite, against 66 K. Those figures count as 650 °C the 2 that didn't grow below that, and the 7 that didn't decompose (1 with graphite)."], "members": [{"member": "Ru(0001)", "note": "None up to 923 K in RPBE. Perhaps lower in rev-vdW-DF2, r²SCAN+rVV10 and optB88-vdW. The precursor's carbon has no sink in the model's main runs, so any that stays shuts the face, and limits the growth by assumption. A lack of deposition by the precursor alone, or a window's upper end, is therefore no sign that it's stable. In the other limit, if its carbon can also become graphite with no barrier, which may be too easy, the precursor alone first goes on depositing at 175 °C in rev-vdW-DF2. Only bare C atoms and chains become graphite, so any other fragments can jam the face, and delay that by over 100 K.", "rev-vdW-DF2": 323.0, "r²SCAN+rVV10": 323.0, "optB88-vdW": 323.0}, {"member": "Ru(10-11)", "note": "Perhaps lower in rev-vdW-DF2, r²SCAN+rVV10, optB88-vdW and RPBE. As the precursor lands, a ligand already lets go of much of its hold on the metal, so its binding includes that, and its first barriers aren't those of the whole molecule. Whether a search finds such a form is partly chance, and can make similar precursors' binding differ by over 2 eV. The precursor's carbon has no sink in the model's main runs, so any that stays shuts the face, and limits the growth by assumption. A lack of deposition by the precursor alone, or a window's upper end, is therefore no sign that it's stable. In the other limit, if its carbon can also become graphite with no barrier, which may be too easy, the precursor alone first goes on depositing at 175 °C in rev-vdW-DF2. Only bare C atoms and chains become graphite, so any other fragments can jam the face, and delay that by over 100 K.", "rev-vdW-DF2": 323.0, "r²SCAN+rVV10": 323.0, "optB88-vdW": 323.0, "RPBE": 323.0}, {"member": "Ru(10-15)", "note": "Perhaps lower in rev-vdW-DF2, r²SCAN+rVV10, optB88-vdW and RPBE. In the model all sites are alike, and each fragment and top has the best place that was found, so on this face every site can act as the step's edge, and the terraces have no paths of their own. As the precursor lands, a ligand already lets go of much of its hold on the metal, so its binding includes that, and its first barriers aren't those of the whole molecule. Whether a search finds such a form is partly chance, and can make similar precursors' binding differ by over 2 eV. The precursor's carbon has no sink in the model's main runs, so any that stays shuts the face, and limits the growth by assumption. A lack of deposition by the precursor alone, or a window's upper end, is therefore no sign that it's stable. In the other limit, if its carbon can also become graphite with no barrier, which may be too easy, the precursor alone first goes on depositing at 250 °C in rev-vdW-DF2. Only bare C atoms and chains become graphite, so any other fragments can jam the face, and delay that by over 100 K.", "rev-vdW-DF2": 323.0, "r²SCAN+rVV10": 323.0, "optB88-vdW": 323.0, "RPBE": 323.0}], "agreement": {"margin": 25.0, "all methods but RPBE": {"on_each_member's_sign": {"agree": 3, "disagree": 0}, "on_each_pair's_order": {"agree": 0, "disagree": 0, "too_close_to_tell": 3}}, "all methods": {"on_each_member's_sign": {"agree": 3, "disagree": 0}, "on_each_pair's_order": {"agree": 0, "disagree": 0, "too_close_to_tell": 3}}, "r²SCAN+rVV10 against rev-vdW-DF2": {"on_each_member's_sign": {"agree": 3, "disagree": 0}, "on_each_pair's_order": {"agree": 0, "disagree": 0, "too_close_to_tell": 3}, "mean_difference": 0.0, "mean_absolute_difference_as_percent_of_the_mean_size": 0.0, "mean_absolute_difference_in_changes_between_members_as_percent_of_their_mean_size": null}, "optB88-vdW against rev-vdW-DF2": {"on_each_member's_sign": {"agree": 3, "disagree": 0}, "on_each_pair's_order": {"agree": 0, "disagree": 0, "too_close_to_tell": 3}, "mean_difference": 0.0, "mean_absolute_difference_as_percent_of_the_mean_size": 0.0, "mean_absolute_difference_in_changes_between_members_as_percent_of_their_mean_size": null}, "RPBE against rev-vdW-DF2": {"on_each_member's_sign": {"agree": 2, "disagree": 0}, "on_each_pair's_order": {"agree": 0, "disagree": 0, "too_close_to_tell": 1}, "mean_difference": 0.0, "mean_absolute_difference_as_percent_of_the_mean_size": 0.0, "mean_absolute_difference_in_changes_between_members_as_percent_of_their_mean_size": null}}}, {"quantity": "the lowest temperature at which the precursor by itself goes on depositing if its carbon can also become graphite with no barrier, in K", "methods_and_checks": ["Our own mean-field simulations of thermal ALD on one face of the film, every 25 °C from 50 to 650 °C, with rate constants from plane-wave DFT: rev-vdW-DF2's structures and vibrations, and each functional's single points. Doses are 10 Pa of the precursor for 2 s and 100 Pa of each co-reactant for 10 s. optB88-vdW is close kin to rev-vdW-DF2, and RPBE has no dispersion, which can give a molecule a false barrier to landing. The model has only the film's own surface and buries free carbon only where a quantity says so, so it can miss the decomposition that ends a real window. It assumes that by-products never return, so that an uphill cycle can run, that a dose of Si or B limits itself, and that just one layer of a compound film can react in a cycle, and mixes freely. It also assumes that H and a co-reactant's own species don't crowd the precursor's, though in DFT's layers they do. Many windows rest on that, so a note gives rev-vdW-DF2's value with shared crowding where it differs. Each cycle has its own list of steps, whose choice can change a carbon-bearing precursor's growth hundreds of times, and decide whether there is any. A full layer can jam, since a step's products need their whole size in it, which can give a false lack of growth. Growth can be very sensitive to those sizes: making one residue 7% smaller cut one cycle's a hundredfold, and giving fragments that differ only in H their own sizes, in place of one, moved some onsets by over 200 K, in several functionals alike. Growth counts as the film's where it's near its composition, the precursor doesn't go on depositing with its residues, and no one foreign solid stays favoured, with over one atom a nm² of its foreign elements on the face, through all the doses (in unlimited growth, the precursor's) of the last cycle, or of most of the last ones where they swing. One usually is after some dose, so a real film may be impure. Growth doesn't count as self-limited where a longer dose of the precursor, or of a co-reactant with Al or Zn, was found to raise the deposit steeply, to several layers. All four functionals put every checked deposition from a halide, a carbonyl or RuO4 too far uphill, by about half of its enthalpy's mean size, so a lack of growth, or etching, may be false even where they agree. This model missed our pass mark against published processes (70% of each outcome right, and temperatures within 50 K, better than guessing their median and 75% in order). So did an earlier version, whose cases guided its changes. It ran at its own doses, on flat faces, and is fitted to no case, but wasn't built blind to any. Growth counted, self-limited or not, at any temperature that the paper tried, unless one foreign solid stayed favoured. The figures are rev-vdW-DF2's. Its new cases are too few for a pass. Of 6 processes that grew the metal, it grew it in 3, but all of those are just old cases with one more dose. In 6 that grew an oxide or a nitride, it grew no metal, but nothing else either. For 7 precursors, its temperatures of decomposition were a mean 219 K from the published ones (42% of the absolute temperature; +162 K with its sign), or 120 K (23%; +40 K) if their carbon can become graphite, against 85 K for guessing their median. Many of the published ones are only upper bounds, and one is disputed. On the old cases, which are no test of the changes, it grew the metal in 19 of the 24 that did (RPBE in 4, and rev-vdW-DF2 in 2 if every adsorbate crowds every other), and wrongly in 3 of the 11 that didn't. It was off by 78 K (16%; +58 K) in 18 lowest reported temperatures of growth, against 47 K for guessing, and by 267 K (50%; +255 K) in 8 of decomposition, or 126 K (24%; +37 K) with graphite, against 86 K. Temperatures outside 50 to 650 °C count as those ends, and without graphite 9 of the 15 precursors didn't decompose below 650 °C. Most of the processes that grew the metal burn the ligands of Ru, Rh or Ir, and none confirms the model's growth from a chloride, or of a silicide or an aluminide. The model also missed our pass mark on published processes for Co, Cu, Ni, Pt, W and four nitrides, with no silicide or aluminide among them. They were listed beforehand, but the model was then changed after runs on closely related cycles, and a few weren't calculated. In rev-vdW-DF2 it grew the metal in 13 of 15 that did (7 if every adsorbate crowds every other, and 4 in RPBE), though two of those were only a Cu precursor's own decomposition. The count stayed at 13 until more of nitrogen's steps were added, which made it 14, but that came after these results had been seen, so the gain is no test. It grew the metal in just 2 of 12 more that had been set aside as poorer tests. It grew a conducting nitride in 2 of 10 that did, and only from 450 °C. Of 28 that gave an oxide, another nitride or nothing, it wrongly grew the conductor in 11 (4 with that crowding), and nothing in 14. With O₂ or O₃ as the only co-reactant, all 12 processes of Co, Cu, Ni and W really gave oxides, but it gave the metal in 7. It was off by a mean 122 K (23% of the absolute temperature; +89 K with its sign) in 11 lowest reported temperatures of growth, most of all on the nitrides, against 79 K for guessing their median. In 11 temperatures of decomposition, many only bounds and none on Cu or Ni, it was off by 264 K (51%; +264 K), or 135 K (26%; +84 K) with graphite, against 66 K. Those figures count as 650 °C the 2 that didn't grow below that, and the 7 that didn't decompose (1 with graphite)."], "members": [{"member": "Ru(0001)", "note": "No temperature can be given in RPBE. The precursor's carbon has no sink in the model's main runs, so any that stays shuts the face, and limits the growth by assumption. A lack of deposition by the precursor alone, or a window's upper end, is therefore no sign that it's stable. In the other limit, if its carbon can also become graphite with no barrier, which may be too easy, the precursor alone first goes on depositing at 175 °C in rev-vdW-DF2. Only bare C atoms and chains become graphite, so any other fragments can jam the face, and delay that by over 100 K.", "rev-vdW-DF2": 448.0, "r²SCAN+rVV10": 498.0, "optB88-vdW": 448.0}, {"member": "Ru(10-11)", "note": "No temperature can be given in RPBE. As the precursor lands, a ligand already lets go of much of its hold on the metal, so its binding includes that, and its first barriers aren't those of the whole molecule. Whether a search finds such a form is partly chance, and can make similar precursors' binding differ by over 2 eV. The precursor's carbon has no sink in the model's main runs, so any that stays shuts the face, and limits the growth by assumption. A lack of deposition by the precursor alone, or a window's upper end, is therefore no sign that it's stable. In the other limit, if its carbon can also become graphite with no barrier, which may be too easy, the precursor alone first goes on depositing at 175 °C in rev-vdW-DF2. Only bare C atoms and chains become graphite, so any other fragments can jam the face, and delay that by over 100 K.", "rev-vdW-DF2": 448.0, "r²SCAN+rVV10": 473.0, "optB88-vdW": 448.0}, {"member": "Ru(10-15)", "note": "No temperature can be given in RPBE. With shared crowding, 548 K. In the model all sites are alike, and each fragment and top has the best place that was found, so on this face every site can act as the step's edge, and the terraces have no paths of their own. As the precursor lands, a ligand already lets go of much of its hold on the metal, so its binding includes that, and its first barriers aren't those of the whole molecule. Whether a search finds such a form is partly chance, and can make similar precursors' binding differ by over 2 eV. The precursor's carbon has no sink in the model's main runs, so any that stays shuts the face, and limits the growth by assumption. A lack of deposition by the precursor alone, or a window's upper end, is therefore no sign that it's stable. In the other limit, if its carbon can also become graphite with no barrier, which may be too easy, the precursor alone first goes on depositing at 250 °C in rev-vdW-DF2. Only bare C atoms and chains become graphite, so any other fragments can jam the face, and delay that by over 100 K.", "rev-vdW-DF2": 523.0, "r²SCAN+rVV10": 548.0, "optB88-vdW": 523.0}], "agreement": {"margin": 25.0, "all methods": {"on_each_member's_sign": {"agree": 3, "disagree": 0}, "on_each_pair's_order": {"agree": 2, "disagree": 0, "too_close_to_tell": 1}}, "r²SCAN+rVV10 against rev-vdW-DF2": {"on_each_member's_sign": {"agree": 3, "disagree": 0}, "on_each_pair's_order": {"agree": 2, "disagree": 0, "too_close_to_tell": 1}, "mean_difference": 33.3, "mean_absolute_difference_as_percent_of_the_mean_size": 7.0, "mean_absolute_difference_in_changes_between_members_as_percent_of_their_mean_size": 33.3}, "optB88-vdW against rev-vdW-DF2": {"on_each_member's_sign": {"agree": 3, "disagree": 0}, "on_each_pair's_order": {"agree": 2, "disagree": 0, "too_close_to_tell": 1}, "mean_difference": 0.0, "mean_absolute_difference_as_percent_of_the_mean_size": 0.0, "mean_absolute_difference_in_changes_between_members_as_percent_of_their_mean_size": 0.0}}}, {"quantity": "the width of the film's window of self-limited growth up to 400 °C, in K (25 for each temperature in it)", "methods_and_checks": ["Our own mean-field simulations of thermal ALD on one face of the film, every 25 °C from 50 to 650 °C, with rate constants from plane-wave DFT: rev-vdW-DF2's structures and vibrations, and each functional's single points. Doses are 10 Pa of the precursor for 2 s and 100 Pa of each co-reactant for 10 s. optB88-vdW is close kin to rev-vdW-DF2, and RPBE has no dispersion, which can give a molecule a false barrier to landing. The model has only the film's own surface and buries free carbon only where a quantity says so, so it can miss the decomposition that ends a real window. It assumes that by-products never return, so that an uphill cycle can run, that a dose of Si or B limits itself, and that just one layer of a compound film can react in a cycle, and mixes freely. It also assumes that H and a co-reactant's own species don't crowd the precursor's, though in DFT's layers they do. Many windows rest on that, so a note gives rev-vdW-DF2's value with shared crowding where it differs. Each cycle has its own list of steps, whose choice can change a carbon-bearing precursor's growth hundreds of times, and decide whether there is any. A full layer can jam, since a step's products need their whole size in it, which can give a false lack of growth. Growth can be very sensitive to those sizes: making one residue 7% smaller cut one cycle's a hundredfold, and giving fragments that differ only in H their own sizes, in place of one, moved some onsets by over 200 K, in several functionals alike. Growth counts as the film's where it's near its composition, the precursor doesn't go on depositing with its residues, and no one foreign solid stays favoured, with over one atom a nm² of its foreign elements on the face, through all the doses (in unlimited growth, the precursor's) of the last cycle, or of most of the last ones where they swing. One usually is after some dose, so a real film may be impure. Growth doesn't count as self-limited where a longer dose of the precursor, or of a co-reactant with Al or Zn, was found to raise the deposit steeply, to several layers. All four functionals put every checked deposition from a halide, a carbonyl or RuO4 too far uphill, by about half of its enthalpy's mean size, so a lack of growth, or etching, may be false even where they agree. This model missed our pass mark against published processes (70% of each outcome right, and temperatures within 50 K, better than guessing their median and 75% in order). So did an earlier version, whose cases guided its changes. It ran at its own doses, on flat faces, and is fitted to no case, but wasn't built blind to any. Growth counted, self-limited or not, at any temperature that the paper tried, unless one foreign solid stayed favoured. The figures are rev-vdW-DF2's. Its new cases are too few for a pass. Of 6 processes that grew the metal, it grew it in 3, but all of those are just old cases with one more dose. In 6 that grew an oxide or a nitride, it grew no metal, but nothing else either. For 7 precursors, its temperatures of decomposition were a mean 219 K from the published ones (42% of the absolute temperature; +162 K with its sign), or 120 K (23%; +40 K) if their carbon can become graphite, against 85 K for guessing their median. Many of the published ones are only upper bounds, and one is disputed. On the old cases, which are no test of the changes, it grew the metal in 19 of the 24 that did (RPBE in 4, and rev-vdW-DF2 in 2 if every adsorbate crowds every other), and wrongly in 3 of the 11 that didn't. It was off by 78 K (16%; +58 K) in 18 lowest reported temperatures of growth, against 47 K for guessing, and by 267 K (50%; +255 K) in 8 of decomposition, or 126 K (24%; +37 K) with graphite, against 86 K. Temperatures outside 50 to 650 °C count as those ends, and without graphite 9 of the 15 precursors didn't decompose below 650 °C. Most of the processes that grew the metal burn the ligands of Ru, Rh or Ir, and none confirms the model's growth from a chloride, or of a silicide or an aluminide. The model also missed our pass mark on published processes for Co, Cu, Ni, Pt, W and four nitrides, with no silicide or aluminide among them. They were listed beforehand, but the model was then changed after runs on closely related cycles, and a few weren't calculated. In rev-vdW-DF2 it grew the metal in 13 of 15 that did (7 if every adsorbate crowds every other, and 4 in RPBE), though two of those were only a Cu precursor's own decomposition. The count stayed at 13 until more of nitrogen's steps were added, which made it 14, but that came after these results had been seen, so the gain is no test. It grew the metal in just 2 of 12 more that had been set aside as poorer tests. It grew a conducting nitride in 2 of 10 that did, and only from 450 °C. Of 28 that gave an oxide, another nitride or nothing, it wrongly grew the conductor in 11 (4 with that crowding), and nothing in 14. With O₂ or O₃ as the only co-reactant, all 12 processes of Co, Cu, Ni and W really gave oxides, but it gave the metal in 7. It was off by a mean 122 K (23% of the absolute temperature; +89 K with its sign) in 11 lowest reported temperatures of growth, most of all on the nitrides, against 79 K for guessing their median. In 11 temperatures of decomposition, many only bounds and none on Cu or Ni, it was off by 264 K (51%; +264 K), or 135 K (26%; +84 K) with graphite, against 66 K. Those figures count as 650 °C the 2 that didn't grow below that, and the 7 that didn't decompose (1 with graphite)."], "members": [{"member": "Ru(0001)", "note": "The precursor's carbon has no sink in the model's main runs, so any that stays shuts the face, and limits the growth by assumption. A lack of deposition by the precursor alone, or a window's upper end, is therefore no sign that it's stable. In the other limit, if its carbon can also become graphite with no barrier, which may be too easy, the precursor alone first goes on depositing at 175 °C in rev-vdW-DF2. Only bare C atoms and chains become graphite, so any other fragments can jam the face, and delay that by over 100 K.", "rev-vdW-DF2": 0.0, "r²SCAN+rVV10": 125.0, "optB88-vdW": 0.0, "RPBE": 0.0}, {"member": "Ru(10-11)", "note": "As the precursor lands, a ligand already lets go of much of its hold on the metal, so its binding includes that, and its first barriers aren't those of the whole molecule. Whether a search finds such a form is partly chance, and can make similar precursors' binding differ by over 2 eV. The precursor's carbon has no sink in the model's main runs, so any that stays shuts the face, and limits the growth by assumption. A lack of deposition by the precursor alone, or a window's upper end, is therefore no sign that it's stable. In the other limit, if its carbon can also become graphite with no barrier, which may be too easy, the precursor alone first goes on depositing at 175 °C in rev-vdW-DF2. Only bare C atoms and chains become graphite, so any other fragments can jam the face, and delay that by over 100 K.", "rev-vdW-DF2": 0.0, "r²SCAN+rVV10": 0.0, "optB88-vdW": 0.0, "RPBE": 0.0}, {"member": "Ru(10-15)", "note": "In the model all sites are alike, and each fragment and top has the best place that was found, so on this face every site can act as the step's edge, and the terraces have no paths of their own. As the precursor lands, a ligand already lets go of much of its hold on the metal, so its binding includes that, and its first barriers aren't those of the whole molecule. Whether a search finds such a form is partly chance, and can make similar precursors' binding differ by over 2 eV. The precursor's carbon has no sink in the model's main runs, so any that stays shuts the face, and limits the growth by assumption. A lack of deposition by the precursor alone, or a window's upper end, is therefore no sign that it's stable. In the other limit, if its carbon can also become graphite with no barrier, which may be too easy, the precursor alone first goes on depositing at 250 °C in rev-vdW-DF2. Only bare C atoms and chains become graphite, so any other fragments can jam the face, and delay that by over 100 K.", "rev-vdW-DF2": 0.0, "r²SCAN+rVV10": 0.0, "optB88-vdW": 0.0, "RPBE": 0.0}], "agreement": {"margin": 25.0, "all methods but RPBE": {"on_each_member's_sign": {"agree": 0, "disagree": 0, "too_close_to_tell": 3}, "on_each_pair's_order": {"agree": 0, "disagree": 0, "too_close_to_tell": 3}}, "all methods": {"on_each_member's_sign": {"agree": 0, "disagree": 0, "too_close_to_tell": 3}, "on_each_pair's_order": {"agree": 0, "disagree": 0, "too_close_to_tell": 3}}, "r²SCAN+rVV10 against rev-vdW-DF2": {"on_each_member's_sign": {"agree": 0, "disagree": 0, "too_close_to_tell": 3}, "on_each_pair's_order": {"agree": 0, "disagree": 0, "too_close_to_tell": 3}, "mean_difference": 41.7, "mean_absolute_difference_as_percent_of_the_mean_size": null, "mean_absolute_difference_in_changes_between_members_as_percent_of_their_mean_size": null}, "optB88-vdW against rev-vdW-DF2": {"on_each_member's_sign": {"agree": 0, "disagree": 0, "too_close_to_tell": 3}, "on_each_pair's_order": {"agree": 0, "disagree": 0, "too_close_to_tell": 3}, "mean_difference": 0.0, "mean_absolute_difference_as_percent_of_the_mean_size": null, "mean_absolute_difference_in_changes_between_members_as_percent_of_their_mean_size": null}, "RPBE against rev-vdW-DF2": {"on_each_member's_sign": {"agree": 0, "disagree": 0, "too_close_to_tell": 3}, "on_each_pair's_order": {"agree": 0, "disagree": 0, "too_close_to_tell": 3}, "mean_difference": 0.0, "mean_absolute_difference_as_percent_of_the_mean_size": null, "mean_absolute_difference_in_changes_between_members_as_percent_of_their_mean_size": null}}}]}